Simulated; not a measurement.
{"material": "R-3m NaErS₂(10-14) on Cmcm AgCuS(010)", "family": "junctions of semiconductors and insulators", "design": {"substrate": "AgCuS", "film": "NaErS2", "fit": 1}, "method": "One abrupt interface between two stoichiometric slabs in vacuum, at 0 K, with the film strained to the substrate. Indices are on the axes of each space group's standard setting. Each crystal was relaxed beforehand in r²SCAN+rVV10 in VASP. The learned potential PET-MAD ranked its faces and endings, and with D3 chose the arrangement, and but for magnetic metals and some other magnets set the film's thinning and inner displacements and each slab's far face, which DFT holds as they are. r²SCAN+rVV10 in our DFT code (PAW, 480 eV, dipole correction) relaxed up to 6 Å on each side of the interface, and the same atoms of each slab alone, for up to three pairs of endings. The values are those of the pair with the highest work of separation less the cost of its two cuts, which is the potential's less what the bare slabs gain in DFT. Band edges are those of the unstrained bulk crystals in HSE06, plus any spin–orbit shift from r²SCAN in VASP, lined up by the atoms' potentials in each slab's middle, and followed to the interface along any field there.", "check_against_measurements": {"summary": "The valence offsets were compared with published measurements on 103 pairs, whatever face was measured, and the conduction offsets on 40, many of them derived from measured gaps. They were 0.91 and 0.93 eV off (root mean square). Half of the valence offsets were within 0.38 eV, but 19 missed by over 1 eV, and the worst by 3.9 eV. Sorted afterwards, those with a face that is said to be made neutral by a partly filled plane, or with a warning of a field, did no better than predicting no change, and those with a gap of over 6 eV were about 1.2 eV off. The work and the dipole are unchecked. About a fifth of the library was added after this comparison: most of its magnets, ordered alloys and semimetals, every crystal of over 24 atoms, and those with Pr, Nd or a noble gas.", "properties": {"valence offset": {"bar": "missed, with a mean error in a change of 0.92 eV, against a bar of 0.35 and 1.76 for predicting no change", "least_change_taken_as_resolved": "0.95 eV"}, "conduction offset": {"bar": "missed, with a mean error in a change of 0.70 eV, against a bar of 0.35 and 1.42 for predicting no change", "least_change_taken_as_resolved": "0.95 eV"}}}, "known_limit": "Where our DFT code holds a lanthanide's 4f shell in the core, it uses pslibrary's PAW files with an added f projector. That projector was set by agreement with VASP, so a repeat in VASP isn't wholly independent.", "warnings": ["The 4f electrons of Er are held in the core, as for a trivalent atom, by pslibrary's PAW files with an added f projector that was set by agreement with VASP.", "Nothing tests how far the two crystals would react in time, or whether this interface could be grown. Other faces, endings or oxygen contents can give very different values."], "substrate": {"formula": "AgCuS", "space_group": "Cmcm", "lattice_lengths_A": [3.934, 6.718, 8.112], "face": "(010)", "cells_in_the_ending": 1, "outer_planes_before_relaxing": "S, Ag₂Cu at 1.3 Å, Cu at 1.6 Å, S at 2.7 Å", "on_the_relaxed_bare_face": "each element's outermost atom lies at a depth of 0.0 Å for S, 1.0 Å for Cu and 1.4 Å for Ag", "hse06_gap_eV": 1.13, "r2scan_rvv10_gap_without_spin_orbit_coupling_eV": 0.47, "spin_orbit_coupling_included": true, "bare_ionisation_energy_eV": 5.71, "bare_electron_affinity_eV": 4.58}, "film": {"formula": "NaErS2", "space_group": "R-3m", "lattice_lengths_A": [3.914, 3.914, 19.637], "face": "(10-14)", "cells_in_the_ending": 1, "outer_planes_before_relaxing": "NaErS₂, NaErS₂ at 2.9 Å", "on_the_relaxed_bare_face": "each element's outermost atom lies at a depth of 0.0 Å for S, 0.1 Å for Na and 0.3 Å for Er", "note": "The lattice lengths are the unstrained crystal's, and the bare levels the strained film's.", "hse06_gap_eV": 3.14, "r2scan_rvv10_gap_without_spin_orbit_coupling_eV": 2.64, "spin_orbit_coupling_included": true, "bare_ionisation_energy_eV": 5.82, "bare_electron_affinity_eV": 2.68}, "fit": "1 cell of NaErS₂(10-14) on 1 of AgCuS(010), with [1-210] along [100], in 31.9 Å² and 70 atoms; the film is strained by +2.0% and +0.5% in the plane and −0.2% along its normal", "values": {"valence_offset_eV": 0.17, "conduction_offset_eV": 2.17, "work_of_separation_J_per_m2": 0.49, "shortest_distance_across_A": 2.8, "interface_dipole_eV": 0.27, "alignment": "staggered (type II), with the lower conduction edge in AgCuS and the higher valence edge in NaErS₂"}, "standard_errors": {}, "definitions": {"valence_offset_eV": "The film's valence edge less the substrate's.", "conduction_offset_eV": "The film's conduction edge less the substrate's.", "work_of_separation_J_per_m2": "The energy to part the interface into two relaxed slabs, with the film still strained.", "shortest_distance_across_A": "The shortest distance between an atom of the substrate and one of the film.", "interface_dipole_eV": "How far joining raises the film's levels against the substrate's, from where a common vacuum level puts them."}, "search": ["the learned potential PET-MAD, with D3's dispersion, relaxed 32 placings, and has a work of separation of 0.53 J/m² for this one", "AgCuS ends, before relaxing and in one cell of its face, in S, Ag₂Cu at 1.3 Å, Cu at 1.6 Å, S at 2.7 Å", "NaErS₂ ends, before relaxing and in one cell of its face, in NaErS₂, NaErS₂ at 2.9 Å", "the potential has no spin, and was given Y in place of Er"], "other_endings": [], "bonding": "shortest distance across 2.80 Å (Er–S, the film's atom first); contacts within 1.17 times their covalent radii and 0.7 Å of both atoms' shortest: Er–S 3.1 per nm² at 2.80 Å", "structure": {"cell_A": [[3.934, 0.0, 0.0], [0.0, 8.112, 0.0], [0.0, 0.0, 56.0]], "symbols": "S Cu Ag Ag Cu S S Cu Ag Ag Cu S S Cu Ag Ag Cu S S Cu Ag Ag Cu S S Cu Ag Ag Cu S S Cu Ag Ag Cu S S Cu Ag Ag Cu S S Na Er S S Na Er S S Na Er S S Na Er S S Na Er S S Na Er S S Na Er S", "substrate_atoms": 42, "positions_from_the_learned_potential_A": [[0.01, 6.08, 6.76], [1.98, 6.08, 7.82], [0.01, 4.11, 8.18], [0.01, 8.04, 8.18], [1.97, 2.01, 8.71], [0.0, 2.03, 9.47], [1.97, 6.08, 10.16], [0.01, 6.08, 11.24], [1.97, 4.08, 11.56], [1.97, 8.08, 11.58], [3.93, 2.02, 11.79], [1.97, 2.03, 12.88], [3.93, 6.08, 13.52], [1.97, 6.08, 14.6], [0.0, 4.06, 14.88], [0.0, 0.0, 14.88], [1.97, 2.03, 15.16], [0.0, 2.03, 16.24], [1.97, 6.08, 16.88], [0.0, 6.08, 17.96], [1.97, 4.06, 18.24], [1.97, 0.0, 18.24], [0.0, 2.03, 18.52], [1.97, 2.03, 19.6], [0.0, 6.08, 20.24], [1.97, 6.08, 21.32], [0.0, 4.06, 21.6], [0.0, 0.0, 21.6], [1.97, 2.03, 21.87], [0.0, 2.03, 22.96], [1.97, 6.08, 23.6], [3.93, 6.11, 24.68], [1.96, 4.04, 24.92], [1.96, 0.03, 24.9], [3.93, 2.03, 25.23], [1.96, 2.03, 26.3], [3.92, 6.15, 27.01], [1.95, 6.15, 27.79], [3.93, 4.1, 28.28], [3.92, 8.1, 28.47], [1.96, 2.04, 28.58], [3.93, 2.1, 29.61], [1.96, 7.27, 49.24], [3.93, 1.29, 49.13], [3.93, 5.49, 48.97], [1.96, 3.54, 49.06], [3.92, 5.31, 46.33], [1.96, 7.46, 46.34], [1.96, 3.37, 46.33], [3.93, 1.48, 46.24], [1.96, 3.35, 43.58], [3.93, 5.47, 43.5], [3.93, 1.41, 43.5], [1.96, 7.59, 43.41], [3.92, 1.39, 40.8], [1.96, 3.51, 40.71], [1.96, 7.56, 40.71], [3.93, 5.62, 40.63], [1.96, 7.54, 38.02], [3.93, 1.54, 37.93], [3.93, 5.6, 37.93], [1.96, 3.66, 37.85], [3.92, 5.54, 35.21], [1.96, 7.68, 35.03], [1.96, 3.62, 35.08], [3.92, 1.71, 35.07], [1.95, 3.54, 32.39], [3.92, 5.74, 32.31], [3.92, 1.58, 32.34], [1.95, 7.86, 32.1]], "relaxed_positions_A": [[0.01, 6.08, 6.76], [1.98, 6.08, 7.82], [0.01, 4.11, 8.18], [0.01, 8.04, 8.18], [1.97, 2.01, 8.71], [0.0, 2.03, 9.47], [1.97, 6.08, 10.16], [0.01, 6.08, 11.24], [1.97, 4.08, 11.56], [1.97, 8.08, 11.58], [3.93, 2.02, 11.79], [1.97, 2.03, 12.88], [3.93, 6.08, 13.52], [1.97, 6.08, 14.6], [0.0, 4.06, 14.88], [0.0, 0.0, 14.88], [1.97, 2.03, 15.16], [0.0, 2.03, 16.24], [1.97, 6.08, 16.88], [0.0, 6.08, 17.96], [1.97, 4.06, 18.24], [1.97, 0.0, 18.24], [0.0, 2.03, 18.52], [1.97, 2.03, 19.6], [0.0, 6.08, 20.24], [1.97, 6.08, 21.32], [0.0, 4.06, 21.6], [0.0, 0.0, 21.6], [1.97, 2.03, 21.87], [0.0, 2.03, 22.96], [1.97, 6.08, 23.6], [3.93, 6.11, 24.68], [1.96, 4.04, 24.92], [1.96, 0.04, 24.89], [3.93, 2.04, 25.24], [1.96, 2.03, 26.3], [3.93, 6.16, 27.0], [1.96, 6.16, 27.81], [3.93, 4.11, 28.29], [3.92, 8.07, 28.53], [1.96, 2.04, 28.59], [3.93, 2.11, 29.6], [1.96, 7.24, 49.14], [3.93, 1.25, 49.03], [3.92, 5.45, 48.86], [1.96, 3.51, 48.96], [3.92, 5.27, 46.23], [1.95, 7.43, 46.24], [1.95, 3.34, 46.23], [3.92, 1.44, 46.14], [1.95, 3.32, 43.48], [3.92, 5.43, 43.4], [3.92, 1.38, 43.39], [1.96, 7.55, 43.31], [3.92, 1.35, 40.7], [1.95, 3.47, 40.61], [1.95, 7.53, 40.61], [3.92, 5.59, 40.53], [1.95, 7.5, 37.92], [3.92, 1.51, 37.83], [3.92, 5.56, 37.83], [1.96, 3.62, 37.75], [3.92, 5.49, 35.13], [1.95, 7.65, 35.0], [1.95, 3.61, 35.04], [3.92, 1.7, 35.0], [1.95, 3.52, 32.35], [3.92, 5.74, 32.3], [3.92, 1.59, 32.35], [1.95, 7.89, 32.0]], "largest_force_eV_per_A": 0.028}, "notes_on_the_results": {"warnings": ["In the slab of NaErS₂, the elements' potentials have shifted from the bulk's by amounts that differ by 0.28 eV, and their mean places its edges."]}, "run_times": ["structure search with the learned potential PET-MAD and D3 (70 atoms): 118 s on 16 vCPUs (Intel Xeon).", "r²SCAN+rVV10 potentials and edges of a bulk crystal in our DFT code, 2 runs (4 to 6 atoms): 5 to 9 s each on 16 vCPUs (AMD EPYC).", "HSE06 band edges of a bulk crystal in our DFT code (6 atoms): 13 s on 16 vCPUs (AMD EPYC).", "HSE06 band edges of a bulk crystal in our DFT code (4 atoms): 14 s on 16 vCPUs (AMD EPYC).", "r²SCAN+rVV10 relaxation of a slab in our DFT code, 3 runs (28 to 70 atoms): 36 to 333 s each on 16 vCPUs (Intel Xeon).", "r²SCAN+rVV10 single point of a slab in our DFT code, 3 runs (28 to 70 atoms): 35 to 268 s each on 16 vCPUs (Intel Xeon)."]}